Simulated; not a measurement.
{"series": "Wet etching by OH⁻, with 3 further water molecules: Si(SiH₃)(OH)R–H", "what_changes": "the group R on the centre", "about": "These values are gathered from the members' own records, and the series may have further members that aren't given here. A pair of members is compared in the methods that have both. The methods disagree on it if two put it in opposite orders, each by more than any stated margin, and it's otherwise too close to tell if one is within that margin. Signs are counted likewise. A percentage is null where the mean size is within the margin. Agreement between methods doesn't show that they're right.", "quantities": [{"quantity": "the free-energy barrier at 25 °C, in kJ/mol, as the largest rise from the separate reactants, their complex or an intermediate", "methods_and_checks": ["Each cluster is a free molecule, whose name gives the bond that breaks after a dash, or as atoms 1 and 2 of its SMILES, and one step's rate isn't a film's etch rate. The functionals' values are def2-TZVPD single points by PySCF 2.15.1, in SMD water unless another continuum is named, on B3LYP-D4's structures, which a learned potential proposed, and with B3LYP-D4's vibrations. Any CCSD(T) is Psi4 1.11's DLPNO, with MP2's correction to the basis limit and ωB97M-V's solvation. The separate reactants are the cluster alone, and the etchant with its waters, each at 1 mol/L but for water, which is pure. Every method's barrier is along the path whose top is the lowest found by ωB97M-V, though it may start from a minimum beside that path, and every method's highest free energy is on that same path, which needn't be the lowest by the other methods. These calculations missed their check against measurements. ωB97M-V's barriers are 13 kJ/mol (17%) off on average for molecules in water, and order 49 of 53 clearly different pairs rightly, but its differences are about as far off as the measured ones are large. Against films' etch rates it's 27 kJ/mol (30%) off for Si, Ge and their compounds, and 44 (54%) too low for metals' oxides. It orders only 24 of 35 clear pairs of films rightly, and wrongly makes nitride faster than silica in dilute HF, and Ge slower than Si in H₂O₂.", "Water's own path also runs in such a bath, so a barrier above water's doesn't mean that this etchant slows the step."], "members": [{"member": "Si(SiH₃)₂(OH)–H", "note": "Associative. Its record lists a doubt.", "ωB97M-V": 50.2, "PBE0-D3(BJ)": 54.1, "r²SCAN-D4": 51.2, "LC-ωPBE-D3(BJ)": 55.3, "CCSD(T)": 64.7, "ωB97M-V in C-PCM": 48.2}, {"member": "Si(GeH₃)(SiH₃)(OH)–H", "note": "Associative.", "ωB97M-V": 50.5, "PBE0-D3(BJ)": 53.5, "r²SCAN-D4": 50.3, "LC-ωPBE-D3(BJ)": 54.8, "ωB97M-V in C-PCM": 47.7}, {"member": "Si(SiH₃)(SnH₃)(OH)–H", "note": "Associative.", "ωB97M-V": 55.3, "PBE0-D3(BJ)": 60.9, "r²SCAN-D4": 55.4, "LC-ωPBE-D3(BJ)": 59.8, "ωB97M-V in C-PCM": 46.4}, {"member": "Si(SiH₃)(CH₃)(OH)–H", "note": "Associative.", "ωB97M-V": 53.6, "PBE0-D3(BJ)": 58.5, "r²SCAN-D4": 53.6, "LC-ωPBE-D3(BJ)": 59.8, "CCSD(T)": 66.1, "ωB97M-V in C-PCM": 52.1}, {"member": "Si(SiH₃)(NH₂)(OH)–H", "note": "Associative.", "ωB97M-V": 44.6, "PBE0-D3(BJ)": 49.2, "r²SCAN-D4": 47.7, "LC-ωPBE-D3(BJ)": 46.7, "CCSD(T)": 53.9, "ωB97M-V in C-PCM": 42.4}, {"member": "Si(BH₃⁻)(SiH₃)(OH)–H", "note": "Associative. Its record lists a doubt.", "ωB97M-V": 76.0, "PBE0-D3(BJ)": 77.6, "r²SCAN-D4": 71.6, "LC-ωPBE-D3(BJ)": 85.1, "CCSD(T)": 85.5, "ωB97M-V in C-PCM": 74.6}, {"member": "Si(SiH₃)(PH₂)(OH)–H", "note": "Associative.", "ωB97M-V": 53.5, "PBE0-D3(BJ)": 58.9, "r²SCAN-D4": 55.3, "LC-ωPBE-D3(BJ)": 56.2, "CCSD(T)": 65.2, "ωB97M-V in C-PCM": 51.7}, {"member": "Si(AsH₂)(SiH₃)(OH)–H", "note": "Associative.", "ωB97M-V": 57.2, "PBE0-D3(BJ)": 60.8, "r²SCAN-D4": 56.2, "LC-ωPBE-D3(BJ)": 61.6, "ωB97M-V in C-PCM": 49.3}], "agreement": {"margin": 4.0, "all methods": {"on_each_member's_sign": {"agree": 8, "disagree": 0}, "on_each_pair's_order": {"agree": 10, "disagree": 0, "too_close_to_tell": 18}}, "PBE0-D3(BJ) against ωB97M-V": {"on_each_member's_sign": {"agree": 8, "disagree": 0}, "on_each_pair's_order": {"agree": 17, "disagree": 0, "too_close_to_tell": 11}, "mean_difference": 4.07, "mean_absolute_difference_as_percent_of_the_mean_size": 7.4, "mean_absolute_difference_in_changes_between_members_as_percent_of_their_mean_size": 16.6}, "r²SCAN-D4 against ωB97M-V": {"on_each_member's_sign": {"agree": 8, "disagree": 0}, "on_each_pair's_order": {"agree": 15, "disagree": 0, "too_close_to_tell": 13}, "mean_difference": 0.05, "mean_absolute_difference_as_percent_of_the_mean_size": 2.6, "mean_absolute_difference_in_changes_between_members_as_percent_of_their_mean_size": 26.1}, "LC-ωPBE-D3(BJ) against ωB97M-V": {"on_each_member's_sign": {"agree": 8, "disagree": 0}, "on_each_pair's_order": {"agree": 17, "disagree": 0, "too_close_to_tell": 11}, "mean_difference": 4.8, "mean_absolute_difference_as_percent_of_the_mean_size": 8.7, "mean_absolute_difference_in_changes_between_members_as_percent_of_their_mean_size": 25.6}, "ωB97M-V in C-PCM against ωB97M-V": {"on_each_member's_sign": {"agree": 8, "disagree": 0}, "on_each_pair's_order": {"agree": 12, "disagree": 0, "too_close_to_tell": 16}, "mean_difference": -3.56, "mean_absolute_difference_as_percent_of_the_mean_size": 6.5, "mean_absolute_difference_in_changes_between_members_as_percent_of_their_mean_size": 32.6}, "CCSD(T) against ωB97M-V": {"on_each_member's_sign": {"agree": 5, "disagree": 0}, "on_each_pair's_order": {"agree": 7, "disagree": 0, "too_close_to_tell": 3}, "mean_difference": 11.5, "mean_absolute_difference_as_percent_of_the_mean_size": 20.7, "mean_absolute_difference_in_changes_between_members_as_percent_of_their_mean_size": 20.2}}}, {"quantity": "the path's highest free energy above the separate reactants at 25 °C, in kJ/mol", "methods_and_checks": ["Each cluster is a free molecule, whose name gives the bond that breaks after a dash, or as atoms 1 and 2 of its SMILES, and one step's rate isn't a film's etch rate. The functionals' values are def2-TZVPD single points by PySCF 2.15.1, in SMD water unless another continuum is named, on B3LYP-D4's structures, which a learned potential proposed, and with B3LYP-D4's vibrations. Any CCSD(T) is Psi4 1.11's DLPNO, with MP2's correction to the basis limit and ωB97M-V's solvation. The separate reactants are the cluster alone, and the etchant with its waters, each at 1 mol/L but for water, which is pure. Every method's barrier is along the path whose top is the lowest found by ωB97M-V, though it may start from a minimum beside that path, and every method's highest free energy is on that same path, which needn't be the lowest by the other methods. These calculations missed their check against measurements. ωB97M-V's barriers are 13 kJ/mol (17%) off on average for molecules in water, and order 49 of 53 clearly different pairs rightly, but its differences are about as far off as the measured ones are large. Against films' etch rates it's 27 kJ/mol (30%) off for Si, Ge and their compounds, and 44 (54%) too low for metals' oxides. It orders only 24 of 35 clear pairs of films rightly, and wrongly makes nitride faster than silica in dilute HF, and Ge slower than Si in H₂O₂.", "Water's own path also runs in such a bath, so a barrier above water's doesn't mean that this etchant slows the step."], "members": [{"member": "Si(SiH₃)₂(OH)–H", "ωB97M-V": 36.8, "PBE0-D3(BJ)": 39.5, "r²SCAN-D4": 32.3, "LC-ωPBE-D3(BJ)": 46.1, "CCSD(T)": 48.4, "ωB97M-V in C-PCM": 31.3}, {"member": "Si(GeH₃)(SiH₃)(OH)–H", "ωB97M-V": 36.9, "PBE0-D3(BJ)": 38.3, "r²SCAN-D4": 31.8, "LC-ωPBE-D3(BJ)": 45.1, "ωB97M-V in C-PCM": 30.4}, {"member": "Si(SiH₃)(SnH₃)(OH)–H", "ωB97M-V": 37.7, "PBE0-D3(BJ)": 41.9, "r²SCAN-D4": 33.4, "LC-ωPBE-D3(BJ)": 46.8, "ωB97M-V in C-PCM": 28.3}, {"member": "Si(SiH₃)(CH₃)(OH)–H", "ωB97M-V": 46.9, "PBE0-D3(BJ)": 49.9, "r²SCAN-D4": 42.4, "LC-ωPBE-D3(BJ)": 56.4, "CCSD(T)": 56.8, "ωB97M-V in C-PCM": 41.7}, {"member": "Si(SiH₃)(NH₂)(OH)–H", "ωB97M-V": 39.7, "PBE0-D3(BJ)": 42.4, "r²SCAN-D4": 35.5, "LC-ωPBE-D3(BJ)": 46.7, "CCSD(T)": 46.7, "ωB97M-V in C-PCM": 37.7}, {"member": "Si(BH₃⁻)(SiH₃)(OH)–H", "ωB97M-V": 76.0, "PBE0-D3(BJ)": 77.6, "r²SCAN-D4": 71.6, "LC-ωPBE-D3(BJ)": 85.1, "CCSD(T)": 85.5, "ωB97M-V in C-PCM": 74.6}, {"member": "Si(SiH₃)(PH₂)(OH)–H", "ωB97M-V": 37.1, "PBE0-D3(BJ)": 40.1, "r²SCAN-D4": 33.2, "LC-ωPBE-D3(BJ)": 43.3, "CCSD(T)": 44.2, "ωB97M-V in C-PCM": 31.7}, {"member": "Si(AsH₂)(SiH₃)(OH)–H", "ωB97M-V": 44.6, "PBE0-D3(BJ)": 45.9, "r²SCAN-D4": 38.2, "LC-ωPBE-D3(BJ)": 51.9, "ωB97M-V in C-PCM": 32.6}], "agreement": {"margin": 4.0, "all methods": {"on_each_member's_sign": {"agree": 8, "disagree": 0}, "on_each_pair's_order": {"agree": 11, "disagree": 1, "too_close_to_tell": 16}}, "PBE0-D3(BJ) against ωB97M-V": {"on_each_member's_sign": {"agree": 8, "disagree": 0}, "on_each_pair's_order": {"agree": 15, "disagree": 0, "too_close_to_tell": 13}, "mean_difference": 2.49, "mean_absolute_difference_as_percent_of_the_mean_size": 5.6, "mean_absolute_difference_in_changes_between_members_as_percent_of_their_mean_size": 9.3}, "r²SCAN-D4 against ωB97M-V": {"on_each_member's_sign": {"agree": 8, "disagree": 0}, "on_each_pair's_order": {"agree": 16, "disagree": 0, "too_close_to_tell": 12}, "mean_difference": -4.66, "mean_absolute_difference_as_percent_of_the_mean_size": 10.5, "mean_absolute_difference_in_changes_between_members_as_percent_of_their_mean_size": 6.5}, "LC-ωPBE-D3(BJ) against ωB97M-V": {"on_each_member's_sign": {"agree": 8, "disagree": 0}, "on_each_pair's_order": {"agree": 17, "disagree": 0, "too_close_to_tell": 11}, "mean_difference": 8.21, "mean_absolute_difference_as_percent_of_the_mean_size": 18.5, "mean_absolute_difference_in_changes_between_members_as_percent_of_their_mean_size": 11.7}, "ωB97M-V in C-PCM against ωB97M-V": {"on_each_member's_sign": {"agree": 8, "disagree": 0}, "on_each_pair's_order": {"agree": 12, "disagree": 1, "too_close_to_tell": 15}, "mean_difference": -5.93, "mean_absolute_difference_as_percent_of_the_mean_size": 13.3, "mean_absolute_difference_in_changes_between_members_as_percent_of_their_mean_size": 33.0}, "CCSD(T) against ωB97M-V": {"on_each_member's_sign": {"agree": 5, "disagree": 0}, "on_each_pair's_order": {"agree": 7, "disagree": 0, "too_close_to_tell": 3}, "mean_difference": 9.02, "mean_absolute_difference_as_percent_of_the_mean_size": 19.1, "mean_absolute_difference_in_changes_between_members_as_percent_of_their_mean_size": 13.6}}}]}